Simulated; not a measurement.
{"subject": "a clean grain boundary", "material": "RhAl (CsCl type)", "boundary": "Σ31 (7-32)[11-2] symmetric tilt boundary", "method": "Plane-wave PAW DFT in our DFT code, at 0 K, without vibrations or spin–orbit coupling. The cell is a periodic bicrystal of 128 atoms, with two equivalent boundaries about 13 Å apart. r²SCAN relaxed its atoms (to 0.01 eV/Å, from a shaken start in place of the program's test for saddles) and its third vector, with the other two held at r²SCAN's bulk lattice. The boundary's energy is the bicrystal's excess over the perfect crystal, on the same k-points in the plane. The work of separation is the energy to part one boundary into two faces in the same repeat, so it has no plastic work and no larger reconstruction. The faces are as the cut leaves them, and may keep part of the boundary. r²SCAN relaxed the faces on a coarser mesh, and their energy is on the bicrystal's. The values in PBEsol and RPBE are single points on r²SCAN's structures, scaled evenly to each method's own bulk volume. The bicrystal's mesh has 48 k-points, a Gaussian smearing of 0.15 eV is extrapolated to none, and the smooth cutoff's middle is 450 eV in r²SCAN, 450 eV in PBEsol and 450 eV in RPBE. The search for lower electronic states was on for these energies.", "search": "Potentials only proposed the structures. 423 trials, many with annealing, varied the grains' slide and the boundary's number of atoms, in one coincidence cell alone, at the crystal's own composition. Most ran on the learned potential NEP89, and the learned potential PET-MAD ranked the best. The first two searches, which were independent, ended on the same energy. r²SCAN relaxed 4 candidates, and this is the lowest that ended soundly, or the simplest within 0.003 J/m² plus 0.7% of it. The cut is the weakest that the potential found among 114 flat and wavy ones, with the two weakest compared in r²SCAN.", "lab_check": "Our energies of conducting compounds' boundaries have no lab check, as we found no usable measurement.", "our_tests": "These are of samples from all our crystals. Of 62 boundaries searched again, about three times as long and from other seeds, 4 fell by 3 to 5% in energy and no other by over 1%. In 30, grains 1.7 times as thick changed the energy by 1.3% on average (at most 6.5%), and the excess volume by 0.03 Å (10% of its mean). Relaxing 13 again, with no symmetry and the program's own tolerances and test for saddles, left 12 within 0.5%, while one grain of the other transformed. On six, VASP's r²SCAN was within 3% of our DFT code's in the work of separation, and in the energy within 4%, or 0.003 J/m² for a twin of 0.02.", "doubts": ["Its work of separation is an upper bound, as a larger repeat or a further search may find a weaker cut."], "geometry": {"relation": "The upper grain is the lower one turned by 180° about the boundary's normal.", "disorientation_deg": 52.2, "lower_grain's_directions": {"x": "[11-2]", "y": "[285]"}, "r²SCAN_lattice_constants_A": [2.979, 2.979, 2.979], "in_series": ["symmetric tilt about [11-2], at 52.2° (the tilt angle, which is 0° on (1-10))"]}, "boundary_energy_J_m2": {"r²SCAN": 1.636, "PBEsol": 1.596, "RPBE": 1.385}, "work_of_separation_J_m2": {"r²SCAN": 3.18, "PBEsol": 3.4, "RPBE": 2.59}, "agreement": "The methods agree on the sign of the boundary's energy, and span 15% of r²SCAN's value. The methods agree on the sign of the work of separation, and span 25% of r²SCAN's value.", "r²SCAN_form": {"about": "A bond joins unlike atoms within 3.22 Å, so any between like atoms go uncounted. An atom is disturbed if its nearest shells, of twelve or more atoms, lie, as a root mean square, over a tenth of the shortest bond from their places in either grain. A hole's radius is the distance from its middle to the nearest nucleus. Counts are for one boundary.", "excess_volume_A3_per_A2": 0.43, "repeat_in_coincidence_cells": 1, "repeat's_area_A2": 69.9, "the_boundary's_plane_is": "no mirror or glide plane", "disturbed_atoms_per_nm2": 38.7, "net_bonds_missing_per_nm2": 15.7, "bonds_cut_in_separation_per_nm2": 25.8, "shortest_distances_A": {"bicrystal": {"Al–Al": 2.59, "Al–Rh": 2.35, "Rh–Rh": 2.62}, "bulk": {"Al–Al": 2.98, "Al–Rh": 2.58, "Rh–Rh": 2.98}}, "roomiest_hole's_radius_A": {"bicrystal": 2.17, "bulk": 1.67}}, "r²SCAN_sites": {"about": "The 12 most disturbed of the boundary's unlike sites, and then the bulk's.", "columns": ["element", "height_over_the_boundary_A", "in_each_repeat", "bonds", "shortest_bond_A", "mean_bond_A", "voronoi_volume_A3", "bader_charge_e"], "rows": [["Rh", 0.24, 1, 6, 2.35, 2.45, 13.0, -2.79], ["Al", 0.18, 1, 6, 2.37, 2.47, 13.0, 2.0], ["Al", 0.31, 1, 7, 2.51, 2.8, 16.9, 1.75], ["Al", 0.26, 1, 8, 2.46, 2.61, 13.8, 2.01], ["Rh", 0.25, 1, 8, 2.46, 2.58, 13.7, -2.74], ["Al", 0.28, 1, 8, 2.57, 2.77, 16.2, 1.78], ["Rh", 0.33, 1, 8, 2.55, 2.73, 15.7, -1.69], ["Al", -1.05, 1, 6, 2.47, 2.56, 14.3, 2.01], ["Rh", -1.19, 1, 7, 2.49, 2.6, 14.9, -2.07], ["Rh", 1.07, 1, 6, 2.44, 2.56, 15.6, -1.75], ["Rh", -1.75, 1, 8, 2.37, 2.62, 13.8, -2.51], ["Al", -1.66, 1, 7, 2.35, 2.62, 14.8, 1.97], ["Rh", "bulk", null, 8, 2.58, 2.58, 13.2, -2.15], ["Al", "bulk", null, 8, 2.58, 2.58, 13.2, 2.15]]}, "r²SCAN_other_forms": [{"repeat_in_coincidence_cells": 1, "boundary_energy_J_m2": 1.659, "excess_volume_A3_per_A2": 0.46}, {"repeat_in_coincidence_cells": 1, "boundary_energy_J_m2": 1.76, "excess_volume_A3_per_A2": 0.5}], "r²SCAN_structure": {"about": "The relaxed bicrystal, in Cartesian Å. One boundary lies at z = 12.54, and the other at about 0.", "cell": [[7.296, 0.0, 0.0], [2.432, 9.575, 0.0], [0.0, 0.0, 25.075]], "atoms": ["Al 3.02 8.21 0.18", "Rh 1.81 3.32 0.24", "Rh 5.40 8.83 0.25", "Al 4.16 4.03 0.26", "Al 5.42 0.05 0.28", "Al 1.74 5.82 0.31", "Rh 6.57 4.87 0.33", "Rh 0.47 0.91 1.07", "Al 2.99 1.57 1.54", "Rh 4.16 6.37 1.55", "Al 6.61 7.09 1.68", "Rh 5.41 2.35 1.77", "Rh 9.00 7.91 2.20", "Al 7.76 3.21 2.20", "Al 4.19 8.74 2.55", "Rh 3.01 3.94 2.65", "Al 5.45 4.67 2.85", "Rh 6.65 9.44 2.90", "Rh 7.85 5.48 3.26", "Al 6.63 0.67 3.26", "Al 2.98 6.25 3.69", "Rh 1.77 1.46 3.73", "Al 4.23 2.23 4.02", "Rh 5.42 7.01 4.07", "Al 7.85 7.78 4.44", "Rh 6.65 3.01 4.46", "Al 1.79 3.79 4.82", "Rh 3.01 8.57 4.84", "Al 5.45 9.33 5.18", "Rh 4.23 4.55 5.23", "Al 6.66 5.33 5.54", "Rh 5.44 0.54 5.56", "Rh 1.80 6.10 5.96", "Al 0.58 1.31 5.97", "Rh 3.02 2.09 6.33", "Al 4.24 6.87 6.34", "Rh 6.66 7.64 6.70", "Al 5.45 2.86 6.72", "Al 9.11 8.42 7.07", "Rh 7.89 3.63 7.08", "Rh 4.25 9.20 7.50", "Al 3.02 4.42 7.52", "Rh 5.45 5.18 7.82", "Al 4.22 0.39 7.86", "Rh 6.68 1.15 8.19", "Al 7.91 5.94 8.23", "Al 1.85 1.95 8.60", "Rh 3.05 6.75 8.61", "Rh 4.25 2.71 8.96", "Al 5.46 7.50 9.04", "Rh 7.92 8.27 9.27", "Al 6.72 3.49 9.33", "Rh 1.87 4.29 9.79", "Al 3.02 9.07 9.90", "Rh 3.03 0.25 10.17", "Al 4.24 5.05 10.22", "Rh 6.68 5.78 10.38", "Al 5.46 0.98 10.43", "Rh 0.69 1.86 10.79", "Al 1.95 6.63 10.87", "Rh 4.28 7.36 11.35", "Al 3.08 2.57 11.38", "Rh 5.53 3.30 11.47", "Al 6.84 8.12 11.49", "Al 6.71 1.36 12.72", "Rh 7.92 6.26 12.77", "Rh 4.33 0.75 12.78", "Al 5.57 5.55 12.79", "Al 4.31 9.53 12.81", "Al 7.99 3.75 12.85", "Rh 3.15 4.71 12.87", "Rh 9.26 8.67 13.61", "Al 6.74 8.01 14.08", "Rh 5.57 3.20 14.09", "Al 3.11 2.48 14.22", "Rh 4.31 7.22 14.31", "Rh 0.73 1.66 14.73", "Al 1.97 6.37 14.73", "Al 5.54 0.84 15.09", "Rh 6.71 5.64 15.19", "Al 4.28 4.90 15.39", "Rh 3.08 0.13 15.44", "Rh 1.88 4.09 15.80", "Al 3.10 8.90 15.80", "Al 6.75 3.33 16.23", "Rh 7.96 8.12 16.27", "Al 5.50 7.34 16.56", "Rh 4.30 2.56 16.61", "Al 1.88 1.80 16.98", "Rh 3.08 6.57 16.99", "Al 7.94 5.78 17.35", "Rh 6.72 1.01 17.38", "Al 4.28 0.24 17.72", "Rh 5.50 5.02 17.77", "Al 3.07 4.24 18.08", "Rh 4.29 9.04 18.09", "Rh 7.93 3.48 18.50", "Al 9.14 8.27 18.50", "Rh 6.71 7.49 18.86", "Al 5.48 2.70 18.87", "Rh 3.07 1.93 19.23", "Al 4.28 6.72 19.25", "Al 0.61 1.15 19.61", "Rh 1.84 5.94 19.62", "Rh 5.48 0.38 20.04", "Al 6.71 5.16 20.05", "Rh 4.28 4.39 20.36", "Al 5.50 9.18 20.39", "Rh 3.04 8.42 20.73", "Al 1.82 3.64 20.76", "Al 7.87 7.62 21.13", "Rh 6.68 2.82 21.15", "Rh 5.47 6.86 21.49", "Al 4.27 2.08 21.58", "Rh 1.80 1.30 21.81", "Al 3.01 6.08 21.87", "Rh 7.86 5.28 22.33", "Al 6.71 0.51 22.43", "Rh 6.70 9.33 22.71", "Al 5.49 4.53 22.76", "Rh 3.05 3.79 22.92", "Al 4.26 8.59 22.96", "Rh 9.04 7.72 23.32", "Al 7.77 2.94 23.41", "Rh 5.44 2.21 23.88", "Al 6.65 7.00 23.91", "Rh 4.20 6.28 24.01", "Al 2.88 1.46 24.03"]}, "run_times": ["search for the boundary's low forms, on the learned potential NEP89 (in LAMMPS) and the learned potential PET-MAD, 2 runs: 611 to 663 s each on 16 vCPUs (AMD EPYC).", "r²SCAN relaxation of the bulk, in our DFT code (2 atoms): 17 s on 16 vCPUs (AMD EPYC).", "r²SCAN relaxation of one form of the boundary, with single points of it and of the perfect crystal, in our DFT code, 4 runs (128 atoms): 450 to 586 s each on 16 vCPUs (AMD EPYC, Intel Xeon).", "r²SCAN single points of the bicrystal and the perfect crystal, in our DFT code, 3 runs (128 atoms): 658 to 1,284 s each on 32 vCPUs (AMD EPYC, Intel Xeon).", "search for the weakest cut, on the learned potential PET-MAD (128 atoms): 118 s on 16 vCPUs (AMD EPYC).", "r²SCAN relaxation and single point of the cleaved cell, in our DFT code, 2 runs (128 atoms): 478 to 886 s each on 32 vCPUs (AMD EPYC, Intel Xeon).", "PBEsol relaxation of the bulk, in our DFT code (2 atoms): 13 s on 16 vCPUs (AMD EPYC).", "PBEsol single points of the bicrystal and the perfect crystal, in our DFT code (128 atoms): 672 s on 16 vCPUs (Intel Xeon).", "PBEsol single point of the cleaved cell, in our DFT code (128 atoms): 352 s on 32 vCPUs (AMD EPYC).", "RPBE relaxation of the bulk, in our DFT code (2 atoms): 14 s on 16 vCPUs (AMD EPYC).", "RPBE single points of the bicrystal and the perfect crystal, in our DFT code (128 atoms): 765 s on 16 vCPUs (AMD EPYC).", "RPBE single point of the cleaved cell, in our DFT code (128 atoms): 481 s on 32 vCPUs (Intel Xeon)."]}